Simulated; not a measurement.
{"series": "Selective deposition: Mo(CO)₆ [hexacarbonylmolybdenum] on a layer of IMe [1,3-dimethylimidazol-2-ylidene] on each surface", "what_changes": "the surface", "about": "These values are gathered from the members' own records, and the series may have further members that aren't given here. A pair of members is compared in the methods that have both. The methods disagree on it if two put it in opposite orders, each by more than any stated margin, and it's otherwise too close to tell if one is within that margin. Signs are counted likewise. A percentage is null where the mean size is within the margin. Agreement between methods doesn't show that they're right.", "quantities": [{"quantity": "the whole precursor's adsorption energy on the full layer, in eV", "methods_and_checks": ["Plane-wave PAW DFT on slabs in the DFT code. Learned potentials proposed the structures, r²SCAN+rVV10 converged them, and any other method is a single point on those. Energies have no zero-point terms. Each member has the fastest of its searched reactions, by transition-state theory at 250 °C and 10 Pa, so the sort can change along the series. A product can fall back until its by-product leaves, or until a further step uses it up, which is assumed to take a second. An H atom that splits off an arriving molecule on a metal is assumed not to return. The layer is one packing in a small periodic cell, on an ideal slab, and a missing molecule repeats in every cell. A real layer has a range of gaps, and boundaries and dirt, and can spread aside to make room. A co-reactant can also change it, as by hydrolysing a silane's remaining ligands. So these numbers don't say whether a real film grows. No barrier in a layer has been checked against a measurement. Forty cases on layers were searched again, from another seed and with twice the effort. In r²SCAN+rVV10, 76 bound states moved by 0.06 eV on average (5% of the binding), and three were lower by 0.2 to 0.9 eV. 126 reactions' tops moved by 0.15 eV (13% of their mean distance from the gas's level): 12 were lower by 0.2 to 1.3 eV, and 14 higher by 0.2 to 1.0. So the fastest rate at 250 °C moved over a hundredfold on 17 of 75 faces. Both searches share their potentials and their rules for sites, and can miss the same path. These are calculated steps on ideal slabs, and no forecast of whether or where a film grows, even where the methods agree. A rule that we built on such steps called 22 of 50 published cases of selective deposition rightly (44%), where always saying “no selectivity” gets 25."], "members": [{"member": "amorphous Al₂O₃ with 7.2 OH per nm²", "r²SCAN+rVV10": -0.87, "rev-vdW-DF2": -0.68, "optB88-vdW": -1.0, "HSE06-D3(BJ)": -0.93, "ωB97M-V": -0.9}, {"member": "amorphous SiO₂ with 4.1 OH per nm²", "r²SCAN+rVV10": -0.66, "rev-vdW-DF2": -0.52, "optB88-vdW": -0.74, "HSE06-D3(BJ)": -0.66, "ωB97M-V": -0.64}, {"member": "bare Mo(110)", "r²SCAN+rVV10": -0.58, "rev-vdW-DF2": -0.46, "optB88-vdW": -0.68}, {"member": "bare TiN(100)", "note": "It's held by a transfer of charge, with no bond, and so this depends on its coverage.", "r²SCAN+rVV10": -0.85, "rev-vdW-DF2": -0.72, "optB88-vdW": -1.01}, {"member": "bare W(110)", "r²SCAN+rVV10": -0.55, "rev-vdW-DF2": -0.45, "optB88-vdW": -0.69}], "agreement": {"margin": 0.1, "all methods": {"on_each_member's_sign": {"agree": 5, "disagree": 0}, "on_each_pair's_order": {"agree": 6, "disagree": 0, "too_close_to_tell": 4}}, "rev-vdW-DF2 against r²SCAN+rVV10": {"on_each_member's_sign": {"agree": 5, "disagree": 0}, "on_each_pair's_order": {"agree": 6, "disagree": 0, "too_close_to_tell": 4}, "mean_difference": 0.136, "mean_absolute_difference_as_percent_of_the_mean_size": 19.4, "mean_absolute_difference_in_changes_between_members_as_percent_of_their_mean_size": 22.0}, "optB88-vdW against r²SCAN+rVV10": {"on_each_member's_sign": {"agree": 5, "disagree": 0}, "on_each_pair's_order": {"agree": 6, "disagree": 0, "too_close_to_tell": 4}, "mean_difference": -0.122, "mean_absolute_difference_as_percent_of_the_mean_size": 17.4, "mean_absolute_difference_in_changes_between_members_as_percent_of_their_mean_size": 22.0}, "HSE06-D3(BJ) against r²SCAN+rVV10": {"on_each_member's_sign": {"agree": 2, "disagree": 0}, "on_each_pair's_order": {"agree": 1, "disagree": 0}, "mean_difference": -0.03, "mean_absolute_difference_as_percent_of_the_mean_size": 3.9, "mean_absolute_difference_in_changes_between_members_as_percent_of_their_mean_size": 28.6}, "ωB97M-V against r²SCAN+rVV10": {"on_each_member's_sign": {"agree": 2, "disagree": 0}, "on_each_pair's_order": {"agree": 1, "disagree": 0}, "mean_difference": -0.005, "mean_absolute_difference_as_percent_of_the_mean_size": 3.3, "mean_absolute_difference_in_changes_between_members_as_percent_of_their_mean_size": 23.8}}}, {"quantity": "the energy of the fastest reaction's top on the full layer, from the reactants, in eV"}, {"quantity": "the whole precursor's adsorption energy on the layer with one molecule missing, in eV", "methods_and_checks": ["Plane-wave PAW DFT on slabs in the DFT code. Learned potentials proposed the structures, r²SCAN+rVV10 converged them, and any other method is a single point on those. Energies have no zero-point terms. Each member has the fastest of its searched reactions, by transition-state theory at 250 °C and 10 Pa, so the sort can change along the series. A product can fall back until its by-product leaves, or until a further step uses it up, which is assumed to take a second. An H atom that splits off an arriving molecule on a metal is assumed not to return. The layer is one packing in a small periodic cell, on an ideal slab, and a missing molecule repeats in every cell. A real layer has a range of gaps, and boundaries and dirt, and can spread aside to make room. A co-reactant can also change it, as by hydrolysing a silane's remaining ligands. So these numbers don't say whether a real film grows. No barrier in a layer has been checked against a measurement. Forty cases on layers were searched again, from another seed and with twice the effort. In r²SCAN+rVV10, 76 bound states moved by 0.06 eV on average (5% of the binding), and three were lower by 0.2 to 0.9 eV. 126 reactions' tops moved by 0.15 eV (13% of their mean distance from the gas's level): 12 were lower by 0.2 to 1.3 eV, and 14 higher by 0.2 to 1.0. So the fastest rate at 250 °C moved over a hundredfold on 17 of 75 faces. Both searches share their potentials and their rules for sites, and can miss the same path. These are calculated steps on ideal slabs, and no forecast of whether or where a film grows, even where the methods agree. A rule that we built on such steps called 22 of 50 published cases of selective deposition rightly (44%), where always saying “no selectivity” gets 25."], "members": [{"member": "bare Mo(110)", "r²SCAN+rVV10": -0.62, "rev-vdW-DF2": -0.51, "optB88-vdW": -0.73}, {"member": "bare TiN(100)", "r²SCAN+rVV10": -1.08, "rev-vdW-DF2": -0.74, "optB88-vdW": -1.09}, {"member": "bare W(110)", "r²SCAN+rVV10": -4.54, "rev-vdW-DF2": -3.78, "optB88-vdW": -3.54}], "agreement": {"margin": 0.1, "all methods": {"on_each_member's_sign": {"agree": 3, "disagree": 0}, "on_each_pair's_order": {"agree": 3, "disagree": 0}}, "rev-vdW-DF2 against r²SCAN+rVV10": {"on_each_member's_sign": {"agree": 3, "disagree": 0}, "on_each_pair's_order": {"agree": 3, "disagree": 0}, "mean_difference": 0.403, "mean_absolute_difference_as_percent_of_the_mean_size": 19.4, "mean_absolute_difference_in_changes_between_members_as_percent_of_their_mean_size": 16.6}, "optB88-vdW against r²SCAN+rVV10": {"on_each_member's_sign": {"agree": 3, "disagree": 0}, "on_each_pair's_order": {"agree": 3, "disagree": 0}, "mean_difference": 0.293, "mean_absolute_difference_as_percent_of_the_mean_size": 17.9, "mean_absolute_difference_in_changes_between_members_as_percent_of_their_mean_size": 28.3}}}, {"quantity": "the energy of the fastest reaction's top on the layer with one molecule missing, from the reactants, in eV"}]}